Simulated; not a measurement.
{"property": "local vibrational modes of a defect", "host": "4H-SiC", "formula": "SiC", "defect": "B on a site of Si paired with an interstitial F", "symbol": "B_Si–F_i", "charge": "0", "space_group_of_the_host": "P6_3mc", "series": ["Local modes of an interstitial F paired with another defect, in 4H-SiC", "Local modes of B_Si–F_i in 4H-SiC, by charge", "Local modes of B_Si–F_i(0) across hosts"], "method": "Every value is calculated by DFT, and not measured, in the plane-wave PAW program VASP 6.6.1, and is in the meta-GGA r²SCAN unless it's under another method's name. The cell has 96 sites, on the lattice of r²SCAN in our DFT code, with one mean-value k-point, a cutoff of 500 eV and the PAW files B_GW, C_GW_new, F_GW_new and Si. Each run began with a rough one in PBEsol. The form and spin that it starts from were the lowest at this charge in HSE06, in a search of many sites, shapes and spins in our DFT code, on an earlier build, in which this charge is stable for some Fermi levels. That leaves out states whose carrier spreads into the host's bands. Such a search misses a lower form in about 4% of cases. r²SCAN relaxed that start, and moved each light atom (F#2 and B#1) by ±0.02 Å along three axes. The other force constants began as the perfect supercell's in r²SCAN, with guessed springs for new bonds. Those that a local mode needs were then calculated, by further moves along it, until at least 95% of it lay along calculated moves. That analysis is by our own code. To compare methods, the screened hybrid HSE06 and the GGAs PBEsol and RPBE were each set to relax the defect in that cell, and to move it there along the highest of those modes, up to three (only the highest of a degenerate set), allowing for a small change in their shape. All keep that one lattice. Each method's own would change its values. There is no dispersion term, spin–orbit coupling, temperature or zero-point expansion of the lattice.", "lab_check": "For modes of heavier atoms, r²SCAN passed a check against 45 measured lines in semiconductors, with none in an oxide. It found no mode for one. Its harmonic values of the rest were 2.0% off on average and 9% at worst, and its changes between defects in one host were 8% off, with the right sign in 269 of the 270 that were over 3%. HSE06 was about 2% off, and PBEsol and RPBE 3 to 4% too low. Over both H and heavier atoms, 45 isotope shifts were 4.6% off. Most of the measured lines were read in abstracts, reviews and tables, and no mode in a gap of the host's bands was among them.", "known_error": "In 95 defects in oxides, nitrides and other crystals with wide gaps, a cell of about twice this size changed local modes by 0.5% on average and 2.6% at most, but for one that relaxed otherwise. A 2×2×2 k-mesh changed those of about 120 defects by 0.2% on average and 3% at most. Harder PAW files at 950 eV changed 115 defects' modes by 0.5% on average and 7% at most. Moving every atom changed three defects' by at most 0.2%. A mode near a band's edge can count as local in one cell and not in another, and one can be missed if it's weakly localised, above all in a gap, or if it lies mostly on a displaced neighbour. Under 1,000 cm⁻¹ HSE06's values, which come from its forces, are now and then rough. ", "definitions": "A local mode here lies outside the perfect crystal's phonon bands (over 1% above their top, or in a gap and 2.5% clear of them), and has at least 30% of its kinetic energy on the light atoms and their neighbours. The defect's other atoms may have modes of their own, which are given apart, and only where they were calculated and lie over 2% above the bands. The point group is that of the atoms within about 3 Å of the defect, to 0.05 Å. Modes that it makes degenerate are given as one, at their mean, since the cell's shape and its k-points can split them, and can lower the point group too. Wavenumbers are harmonic unless they're called anharmonic, and are for each element's commonest isotope. Whether a mode shows in infrared absorption or Raman scattering isn't calculated. A light atom's force constants and own wavenumbers are with every other atom held, along its three principal axes, and aren't lines of a spectrum. Its quartiles are those of the wavenumbers among which its kinetic energy along that axis is shared once all atoms move. Inside the host's bands these are rough, since they rest mostly on the perfect crystal's force constants, and are no sharp lines. A small v is a vacancy.", "notes": ["In the search r²SCAN preferred a somewhat different structure, so in r²SCAN this one may be metastable.", "PBEsol has no value for a mode that may mix strongly with others in that method, or that it found unstable.", "RPBE has no value for a mode that may mix strongly with others in that method, or that it found unstable."], "structure_in_r²SCAN": {"shape": "One B lies 0.50 Å from a 4-fold site of Si, with 1 F at 1.52 Å and 3 C at 1.66 to 1.71 Å. One F lies between the sites, with 1 C at 1.48 Å and 1 B at 1.52 Å. Those two atoms are 1.52 Å apart.", "point_group": "Cs", "atoms_Å": {"B#1": "0.000 0.000 0.000", "F#2": "0.006 0.420 1.463", "C#3": "-0.004 -0.016 2.881", "C#4": "-0.003 -1.657 -0.150", "C#5": "1.474 0.826 -0.253", "C#6": "-1.478 0.825 -0.249"}, "largest_force_left_eV/Å": 0.01}, "electrons_in_r²SCAN": {"net_spin_μB": 0, "least_gap_within_one_spin_at_the_k_point_eV": 3.02, "energies_of_other_net_spins_above_it_unrelaxed_eV": {"2 μB": 2.98}}, "top_of_the_host's_phonon_bands_in_r²SCAN": "956 cm⁻¹, from the force constants of a perfect cell of 160 sites. Those lack the long-range field of the longest longitudinal optical waves, which may lie higher, or in a gap. Without that field a gap among the optical bands can also close, and a mode in it then isn't listed.", "local_modes": [{"r²SCAN_wavenumber_cm⁻¹": 968, "degeneracy": 1, "lies": "1% above the host's phonon bands, but so near them that the longest longitudinal optical waves, which the cell lacks, may reach it", "shares_of_its_kinetic_energy": {"C#5": 0.23, "C#6": 0.19, "F#2": 0.08, "C#3": 0.06, "B#1": 0.04, "C#4": 0.02}, "moves_for_a_longest_of_1": {"B#1": "0.00 -0.04 -0.45", "F#2": "0.01 0.10 -0.45", "C#3": "0.01 -0.34 0.38", "C#4": "0.01 0.06 0.31", "C#5": "-0.14 -0.02 0.99", "C#6": "0.13 -0.01 0.90"}, "changes_of_bonds_with_those_moves": {"F#2–C#3": 0.93, "B#1–C#4": -0.16, "B#1–C#5": -0.32, "B#1–C#6": -0.29}, "isotopes_in_r²SCAN": [{"change": "¹⁰B in place of ¹¹B at B#1", "wavenumber_cm⁻¹": 971, "shift_cm⁻¹": 2.4}], "by_method_cm⁻¹": {"r²SCAN": 968, "HSE06": 981, "PBEsol": 947, "RPBE": 950}, "methods'_range_as_%_of_their_mean": 3.5}, {"r²SCAN_wavenumber_cm⁻¹": 720, "degeneracy": 1, "lies": "in the gap between the host's phonon bands, from 627 to 740 cm⁻¹", "motion": "It's mostly a motion of other atoms, with under a tenth of its kinetic energy on F#2 and B#1.", "shares_of_its_kinetic_energy": {"C#5": 0.33, "C#6": 0.27, "B#1": 0.09}, "moves_for_a_longest_of_1": {"B#1": "-0.55 -0.01 0.05", "F#2": "-0.08 0.01 -0.05", "C#3": "0.00 0.01 0.08", "C#4": "-0.05 -0.05 -0.01", "C#5": "0.47 0.88 -0.05", "C#6": "0.33 -0.84 0.02"}, "changes_of_bonds_with_those_moves": {"F#2–C#3": 0.12, "B#1–C#5": 1.32, "B#1–C#6": -1.16}, "isotopes_in_r²SCAN": [{"change": "¹⁰B in place of ¹¹B at B#1", "no_value": "It then mixes with other modes, or no longer counts as local."}], "by_method_cm⁻¹": {"r²SCAN": 720, "HSE06": 735}, "methods'_range_as_%_of_their_mean": 2.0}, {"r²SCAN_wavenumber_cm⁻¹": 715, "degeneracy": 1, "lies": "in the gap between the host's phonon bands, from 627 to 740 cm⁻¹", "shares_of_its_kinetic_energy": {"C#3": 0.23, "C#4": 0.17, "C#6": 0.09, "B#1": 0.07, "C#5": 0.06, "F#2": 0.05}, "moves_for_a_longest_of_1": {"B#1": "0.04 -0.16 -0.55", "F#2": "0.02 0.22 -0.29", "C#3": "0.02 0.20 0.98", "C#4": "0.00 -0.54 -0.68", "C#5": "0.46 0.09 -0.19", "C#6": "-0.53 0.28 -0.20"}, "changes_of_bonds_with_those_moves": {"F#2–C#3": 1.21, "B#1–F#2": 0.35, "B#1–C#4": 0.4, "B#1–C#5": 0.43, "B#1–C#6": 0.66}, "isotopes_in_r²SCAN": [{"change": "¹⁰B in place of ¹¹B at B#1", "wavenumber_cm⁻¹": 719, "shift_cm⁻¹": 4.1}], "by_method_cm⁻¹": {"r²SCAN": 715, "HSE06": 732, "RPBE": 702}, "methods'_range_as_%_of_their_mean": 4.2}, {"r²SCAN_wavenumber_cm⁻¹": 702, "degeneracy": 1, "lies": "in the gap between the host's phonon bands, from 627 to 740 cm⁻¹", "shares_of_its_kinetic_energy": {"B#1": 0.36, "C#6": 0.15, "C#5": 0.11, "F#2": 0.08, "C#4": 0.07}, "moves_for_a_longest_of_1": {"B#1": "-0.04 0.22 -0.98", "F#2": "-0.01 0.08 0.34", "C#3": "0.00 0.01 -0.07", "C#4": "0.01 0.00 -0.43", "C#5": "-0.51 -0.17 -0.01", "C#6": "0.55 -0.29 -0.01"}, "changes_of_bonds_with_those_moves": {"F#2–C#3": -0.37, "B#1–F#2": 1.23, "B#1–C#4": 0.17, "B#1–C#5": -0.73, "B#1–C#6": -0.9}, "direction_of_B#1's_move": "13° from the c axis", "isotopes_in_r²SCAN": [{"change": "¹⁰B in place of ¹¹B at B#1", "wavenumber_cm⁻¹": 710, "shift_cm⁻¹": 8.5}]}], "light_atoms_in_r²SCAN": [{"atom": "F#2", "neighbours_Å": {"C#3": 1.484, "B#1": 1.522}, "angle_between_them_°": 147, "principal_axes": [{"axis": "-0.01 -0.08 1.00", "force_constant_eV/Å²": 34.5, "own_wavenumber_cm⁻¹": 703, "quartiles_cm⁻¹": [450, 710, 870]}, {"axis": "0.03 1.00 0.08", "force_constant_eV/Å²": 7.16, "own_wavenumber_cm⁻¹": 320, "quartiles_cm⁻¹": [220, 220, 360]}, {"axis": "1.00 -0.03 0.00", "force_constant_eV/Å²": 2.29, "own_wavenumber_cm⁻¹": 181, "quartiles_cm⁻¹": [80, 80, 80]}]}, {"atom": "B#1", "neighbours_Å": {"F#2": 1.522, "C#4": 1.664, "C#5": 1.708, "C#6": 1.711}, "principal_axes": [{"axis": "0.01 0.73 0.68", "force_constant_eV/Å²": 21.5, "own_wavenumber_cm⁻¹": 729, "quartiles_cm⁻¹": [630, 760, 820]}, {"axis": "0.02 0.68 -0.73", "force_constant_eV/Å²": 19.5, "own_wavenumber_cm⁻¹": 693, "quartiles_cm⁻¹": [600, 700, 790]}, {"axis": "1.00 -0.03 0.01", "force_constant_eV/Å²": 16.1, "own_wavenumber_cm⁻¹": 632, "quartiles_cm⁻¹": [510, 620, 720]}]}], "bonds_by_method_Å": {"F#2–C#3": {"r²SCAN": 1.484, "HSE06": 1.461, "PBEsol": 1.48, "RPBE": 1.495}, "B#1–F#2": {"r²SCAN": 1.522, "HSE06": 1.515, "PBEsol": 1.534, "RPBE": 1.54}}, "host_crystal": {"primitive_cell_Å": ["3.0779 0.0000 0.0000", "-1.5390 2.6655 0.0000", "0.0000 0.0000 10.0772"], "supercell_matrices": {"96 sites": [[4, 2, 0], [-2, 2, 0], [1, 2, 1]]}}, "run_times": ["r²SCAN relaxation, force constants and local modes, in VASP, in the small cell (97 atoms): 4,946 s on 16 vCPUs (AMD EPYC).", "HSE06 relaxation and displacements, in VASP, in the small cell (97 atoms): 1,307 s on 32 vCPUs (Intel Xeon).", "PBEsol relaxation and displacements, in VASP, in the small cell (97 atoms): 432 s on 16 vCPUs (AMD EPYC).", "RPBE relaxation and displacements, in VASP, in the small cell (97 atoms): 446 s on 16 vCPUs (AMD EPYC).", "r²SCAN single point at another spin, in VASP, in the small cell (97 atoms): 95 s on 16 vCPUs (AMD EPYC)."]}